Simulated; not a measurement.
{"series": "Ordered monolayers: R–C≡CH → RCC* + ½ H₂; bare TiN(100); 4.48 molecules per nm²", "what_changes": "the tail", "about": "These values are gathered from the members' own records, and the series may have further members that aren't given here. A pair of members is compared in the methods that have both. The methods disagree on it if two put it in opposite orders, each by more than any stated margin, and it's otherwise too close to tell if one is within that margin. Signs are counted likewise. A percentage is null where the mean size is within the margin. Agreement between methods doesn't show that they're right.", "quantities": [{"quantity": "the energy of the equation, per molecule, in eV", "methods_and_checks": ["Plane-wave PAW DFT in VASP 6.6.1, at 0 K with no vibrations. rev-vdW-DF2 relaxed the structures, and r²SCAN+rVV10, optB88-vdW and BEEF-vdW are single points on those. These calculations missed our marks against measured monolayers, as their changes of work function are off by 69 to 87%, mostly too negative, and their energies are unchecked. A second, harder search of 55 random layers found a packing over 0.1 eV lower for 3 of them, by up to 0.3 eV (16%). It moved their changes of work function, which depend strongly on the packing, by about 0.14 eV (12%) on average, and by up to 1.6 eV."], "members": [{"member": "R = butyl", "rev-vdW-DF2": -0.57, "r²SCAN+rVV10": -0.75, "optB88-vdW": -0.82, "BEEF-vdW": -0.51}, {"member": "R = phenyl", "rev-vdW-DF2": -0.66, "r²SCAN+rVV10": -0.87, "optB88-vdW": -0.91, "BEEF-vdW": -0.51}, {"member": "R = octyl", "rev-vdW-DF2": -0.91, "r²SCAN+rVV10": -1.1, "optB88-vdW": -1.29, "BEEF-vdW": -0.8}, {"member": "R = dodecyl", "rev-vdW-DF2": -1.26, "r²SCAN+rVV10": -1.45, "optB88-vdW": -1.78, "BEEF-vdW": -1.09}, {"member": "R = octadecyl", "rev-vdW-DF2": -1.8, "r²SCAN+rVV10": -1.96, "optB88-vdW": -2.52, "BEEF-vdW": -1.58}], "agreement": {"margin": 0.1, "all methods": {"on_each_member's_sign": {"agree": 5, "disagree": 0}, "on_each_pair's_order": {"agree": 9, "disagree": 0, "too_close_to_tell": 1}}, "r²SCAN+rVV10 against rev-vdW-DF2": {"on_each_member's_sign": {"agree": 5, "disagree": 0}, "on_each_pair's_order": {"agree": 9, "disagree": 0, "too_close_to_tell": 1}, "mean_difference": -0.186, "mean_absolute_difference_as_percent_of_the_mean_size": 17.9, "mean_absolute_difference_in_changes_between_members_as_percent_of_their_mean_size": 3.6}, "optB88-vdW against rev-vdW-DF2": {"on_each_member's_sign": {"agree": 5, "disagree": 0}, "on_each_pair's_order": {"agree": 9, "disagree": 0, "too_close_to_tell": 1}, "mean_difference": -0.424, "mean_absolute_difference_as_percent_of_the_mean_size": 40.8, "mean_absolute_difference_in_changes_between_members_as_percent_of_their_mean_size": 39.5}, "BEEF-vdW against rev-vdW-DF2": {"on_each_member's_sign": {"agree": 5, "disagree": 0}, "on_each_pair's_order": {"agree": 9, "disagree": 0, "too_close_to_tell": 1}, "mean_difference": 0.142, "mean_absolute_difference_as_percent_of_the_mean_size": 13.7, "mean_absolute_difference_in_changes_between_members_as_percent_of_their_mean_size": 12.4}}}, {"quantity": "the change of work function, in eV", "methods_and_checks": ["Plane-wave PAW DFT in VASP 6.6.1, at 0 K with no vibrations. rev-vdW-DF2 relaxed the structures, and r²SCAN+rVV10, optB88-vdW and BEEF-vdW are single points on those. These calculations missed our marks against measured monolayers, as their changes of work function are off by 69 to 87%, mostly too negative, and their energies are unchecked. A second, harder search of 55 random layers found a packing over 0.1 eV lower for 3 of them, by up to 0.3 eV (16%). It moved their changes of work function, which depend strongly on the packing, by about 0.14 eV (12%) on average, and by up to 1.6 eV."], "members": [{"member": "R = butyl", "rev-vdW-DF2": 0.63, "r²SCAN+rVV10": 0.81, "optB88-vdW": 0.69, "BEEF-vdW": 0.79}, {"member": "R = phenyl", "rev-vdW-DF2": 0.84, "r²SCAN+rVV10": 1.05, "optB88-vdW": 0.88, "BEEF-vdW": 1.0}, {"member": "R = octyl", "rev-vdW-DF2": 0.67, "r²SCAN+rVV10": 0.85, "optB88-vdW": 0.73, "BEEF-vdW": 0.83}, {"member": "R = dodecyl", "rev-vdW-DF2": 0.65, "r²SCAN+rVV10": 0.82, "optB88-vdW": 0.7, "BEEF-vdW": 0.8}, {"member": "R = octadecyl", "rev-vdW-DF2": 0.63, "r²SCAN+rVV10": 0.81, "optB88-vdW": 0.69, "BEEF-vdW": 0.79}], "agreement": {"margin": 0.3, "all methods": {"on_each_member's_sign": {"agree": 5, "disagree": 0}, "on_each_pair's_order": {"agree": 0, "disagree": 0, "too_close_to_tell": 10}}, "r²SCAN+rVV10 against rev-vdW-DF2": {"on_each_member's_sign": {"agree": 5, "disagree": 0}, "on_each_pair's_order": {"agree": 0, "disagree": 0, "too_close_to_tell": 10}, "mean_difference": 0.184, "mean_absolute_difference_as_percent_of_the_mean_size": 26.9, "mean_absolute_difference_in_changes_between_members_as_percent_of_their_mean_size": null}, "optB88-vdW against rev-vdW-DF2": {"on_each_member's_sign": {"agree": 5, "disagree": 0}, "on_each_pair's_order": {"agree": 0, "disagree": 0, "too_close_to_tell": 10}, "mean_difference": 0.054, "mean_absolute_difference_as_percent_of_the_mean_size": 7.9, "mean_absolute_difference_in_changes_between_members_as_percent_of_their_mean_size": null}, "BEEF-vdW against rev-vdW-DF2": {"on_each_member's_sign": {"agree": 5, "disagree": 0}, "on_each_pair's_order": {"agree": 0, "disagree": 0, "too_close_to_tell": 10}, "mean_difference": 0.158, "mean_absolute_difference_as_percent_of_the_mean_size": 23.1, "mean_absolute_difference_in_changes_between_members_as_percent_of_their_mean_size": null}}}]}